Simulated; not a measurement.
{"property": "nucleation of a metal on a surface: a small cluster, flat against heaped", "metal": "Au", "atoms": 6, "substrate": "monolayer 1T-PtSe₂", "series": ["Au clusters on monolayer 1T-PtSe₂, by the number of atoms", "Clusters of 6 atoms on monolayer 1T-PtSe₂, by the metal", "Clusters of 6 Au atoms, by the substrate"], "slab": "It's one free-standing layer. Its cell has 48 atoms.", "method": "Plane-wave PAW DFT, with a dipole correction, a 2×2 k-mesh and 0.03 eV of Gaussian smearing, from which the energies are extrapolated to none. r²SCAN+rVV10 (cutoff 570 eV) chose the structures. PBEsol (420 eV) and rev-vdW-DF2 (420 eV) relaxed those again wherever they give a value, with no wider search. Each of these has its own lattice constant. HSE06+D3(BJ) (420 eV) gives single points on r²SCAN+rVV10's structures. In the DFT code each final energy had a search for lower electronic states with collinear spins, which doesn't try every magnetic order. There is no spin–orbit, zero-point or thermal term, and no vibrations were calculated. The free atom is in each method's lowest state, which needn't be the real atom's.", "search": "The learned potentials PET-MAD-S v1.6.0 and PET-OMat-S v1.0.0 (with D3) and a third one relaxed 506 random, grown and altered starts, and any that split or came within 4.3 Å of its periodic image was dropped. r²SCAN+rVV10 at 450 eV on a 1×1 k-mesh shifted off Γ began to relax 21 of their low structures, and went on with 7, of which 4 had the full settings. A potential also chose some of the relaxations' steps, but every structure here ends on DFT's own forces (at most 0.06 eV/Å, or 0.08 in the other relaxed methods).", "definitions": "A cluster is heaped if an atom sits on top of others, or stands over 1.2 Å above one and clearly further from the slab, so an upright one counts. Any other is called flat, and can be tilted, puckered or even three-dimensional. Either may be a saddle. One under which a bond of the slab has parted counts apart, as reacted. Reactions, alloying and defects weren't searched for. But for their difference, the energies are of the lower of flat and heaped, and a positive binding is a gain.", "known_errors": "This method missed our own marks against measurements. In r²SCAN+rVV10, dimers' binding on metals had a median error of 47% (0.09 eV; always guessing the measured median gives 34%), too strong in 6 of 14, with the right sign in 10 of 11 changes over 0.1 eV. Lone atoms' binding, nearly all on metals, had a median error of 26% (0.53 eV; always guessing the measured median gives 15%), too strong in 21 of 26, with the right sign in 48 of 62 changes over 0.1 eV. Whether the flat cluster of six is the lower gave the observed wetting in 50 of 59 pairs, and wrongly said 'wets' in 9 and 'does not wet' in 0, while guessing that metals alone are wetted gets 50. No nitride, silica or passivated face was among these. A search of twice the effort from another seed, on 25 random pairs of this sort, ended over 0.1 eV lower for 8 of 129 structures and as much higher for 1 (by at most 1.2 eV, or 11% of that one's binding against free atoms). It found 6 forms that the first hadn't, and missed 3. With a denser mesh (and a metal one layer thicker) or a wider sheet, the binding per atom of 12 clusters of four against free atoms moved by at most 0.09 eV (2%). Heaped less flat moved by at most 0.11 eV (10% of its mean size), but for one case whose new search missed the lowest heap, by 2.0 eV.", "note": "Its flat form's atoms differ in height by 1.0 Å, so that form isn't a level layer.", "energies_eV": {"heaped less flat, for the whole cluster (positive if flat is lower)": {"r²SCAN+rVV10": -0.01, "PBEsol": -0.01, "rev-vdW-DF2": 0.03, "HSE06+D3(BJ)": 0.02}, "binding per atom, against lone adatoms": {"r²SCAN+rVV10": 1.06, "PBEsol": 0.95, "rev-vdW-DF2": 0.89, "HSE06+D3(BJ)": 1.06}, "binding of the last atom, against a lone adatom": {"r²SCAN+rVV10": 1.65, "PBEsol": 1.5, "rev-vdW-DF2": 1.39}, "energy per atom over the bulk metal": {"r²SCAN+rVV10": 1.2, "PBEsol": 1.09, "rev-vdW-DF2": 1.01}, "binding per atom, against free atoms": {"r²SCAN+rVV10": 2.62, "PBEsol": 2.64, "rev-vdW-DF2": 2.36, "HSE06+D3(BJ)": 2.45}, "binding against two clusters, of 4 and 2 atoms": {"r²SCAN+rVV10": 2.07, "PBEsol": 1.98, "rev-vdW-DF2": 1.73, "HSE06+D3(BJ)": 2.03}, "binding against two clusters, of 3 and 3 atoms": {"r²SCAN+rVV10": 1.94, "PBEsol": 1.83, "rev-vdW-DF2": 1.67}}, "agreement_on_the_sign": {"heaped less flat, for the whole cluster (positive if flat is lower)": "too close to tell, as a value is within 0.05 eV of zero", "binding per atom, against lone adatoms": "all 4 methods agree"}, "structures_in_r²SCAN+rVV10": {"surface_cell_ang": [[14.74, 0.0], [7.37, 12.76]], "flat": {"shape": "three-dimensional", "raised_atoms": 0, "distances_between_neighbours_ang": [2.65, 2.65, 2.66, 2.66, 2.67, 2.67, 2.72, 2.72, 2.72], "each_atom's_nearest_in_the_slab_ang": ["Se 3.24", "Se 2.70", "Se 2.68", "Se 2.56", "Se 2.56", "Se 2.55"], "heights_over_the_clean_slab's_highest_atom_but_H_ang": [3.18, 2.59, 2.56, 2.23, 2.17, 2.22], "largest_move_of_a_slab_atom_but_H_ang": 0.05, "bader_charge_e": -0.16, "atoms'_Hirshfeld_moments_muB": [0.0, 0.0, 0.0, 0.0, 0.0, 0.0], "moment_of_the_cell_muB": 0.0, "highest_filled_and_lowest_empty_level_on_the_mesh_from_the_vacuum_eV": [-5.55, -4.81], "binding_within_the_cluster_lifted_off_and_frozen_eV": 12.49, "binding_of_that_frozen_cluster_to_the_slab_eV": 3.19, "distance_to_its_periodic_image_ang": 9.5, "atoms_from_its_middle_ang": ["Au 1.27 -0.73 0.68", "Au -1.38 -0.78 0.10", "Au -0.01 1.58 0.07", "Au 2.62 1.34 -0.26", "Au -2.65 1.52 -0.32", "Au 0.15 -2.93 -0.27"], "nearest_slab_atoms_ang": ["Se -0.15 -4.14 -2.50", "Se -3.84 2.23 -2.47", "Se 3.52 2.21 -2.49", "Se -0.14 2.27 -2.52", "Se -2.02 -1.00 -2.52", "Se 1.69 -0.97 -2.52"]}, "heaped": {"shape": "three-dimensional", "raised_atoms": 1, "distances_between_neighbours_ang": [2.64, 2.64, 2.68, 2.68, 2.69, 2.69, 2.7, 2.71, 2.77], "each_atom's_nearest_in_the_slab_ang": ["Se 2.56", "Se 2.53", "Se 3.27", "Se 2.54", "Se 2.56", "Se 2.53"], "heights_over_the_clean_slab's_highest_atom_but_H_ang": [2.37, 2.3, 3.2, 2.27, 2.15, 2.21], "largest_move_of_a_slab_atom_but_H_ang": 0.07, "bader_charge_e": -0.17, "atoms'_Hirshfeld_moments_muB": [0.0, 0.0, 0.0, 0.0, 0.0, 0.0], "moment_of_the_cell_muB": 0.0, "highest_filled_and_lowest_empty_level_on_the_mesh_from_the_vacuum_eV": [-5.46, -4.91], "binding_within_the_cluster_lifted_off_and_frozen_eV": 11.82, "binding_of_that_frozen_cluster_to_the_slab_eV": 3.88, "distance_to_its_periodic_image_ang": 9.8, "atoms_from_its_middle_ang": ["Au 1.12 -2.02 -0.05", "Au 2.36 0.35 -0.11", "Au -0.17 0.28 0.78", "Au -1.55 -1.83 -0.15", "Au -2.55 0.69 -0.27", "Au 0.78 2.54 -0.20"], "nearest_slab_atoms_ang": ["Se 3.45 0.31 -2.40", "Se 1.54 3.54 -2.40", "Se -2.11 -2.84 -2.41", "Se -3.90 0.38 -2.42", "Se 1.63 -2.87 -2.41", "Se -0.25 0.33 -2.49"]}}, "states_in_HSE06+D3(BJ)": {"flat": {"moment_of_the_cell_muB": 0.0, "highest_filled_and_lowest_empty_level_on_the_mesh_from_the_vacuum_eV": [-5.64, -4.59]}, "heaped": {"moment_of_the_cell_muB": 0.0, "highest_filled_and_lowest_empty_level_on_the_mesh_from_the_vacuum_eV": [-5.45, -4.7]}, "clean slab": {"band_edges_from_the_vacuum_on_a_3x3_mesh_through_Gamma_eV": [-6.08, -4.12]}, "D3's_part_of_heaped_less_flat_which_can_jump_with_coordination_eV": -0.11}, "lone_adatom": {"binding_against_the_free_atom_eV": {"r²SCAN+rVV10": 1.55, "PBEsol": 1.7, "rev-vdW-DF2": 1.47, "HSE06+D3(BJ)": 1.39}, "in_r²SCAN+rVV10": {"each_atom's_nearest_in_the_slab_ang": ["Se 2.69, Se 2.69, Se 2.71"], "heights_over_the_clean_slab's_highest_atom_but_H_ang": [1.72], "largest_move_of_a_slab_atom_but_H_ang": 0.06, "bader_charge_e": 0.0, "atoms'_Hirshfeld_moments_muB": [0.1], "moment_of_the_cell_muB": 0.5, "work_function_eV": 4.87}}, "free_atom's_unpaired_electrons": {"r²SCAN+rVV10": 1.0, "PBEsol": 1.0, "rev-vdW-DF2": 1.0, "HSE06+D3(BJ)": 1.0}, "bulk_metal_cohesive_energy_eV": {"r²SCAN+rVV10": 3.82, "PBEsol": 3.73, "rev-vdW-DF2": 3.37}, "clean_slab_in_r²SCAN+rVV10": {"band_edges_from_the_vacuum_on_a_3x3_mesh_through_Gamma_eV": [-5.95, -4.36]}, "other_runs": "Those of the lone adatom, the clean slab and the other references are in this pair's record of two atoms, and each smaller cluster's in its own.", "run_times": ["relaxations with a learned potential, and not DFT, 5 runs (54 atoms): 1 to 27 s each on one shared H100.", "search for a cluster's structures on the learned potential PET-MAD-S v1.6.0 (54 atoms): 277 s on 8 vCPUs (AMD EPYC).", "search for a cluster's structures on the learned potential PET-OMat-S v1.0.0 (54 atoms): 124 s on 8 vCPUs (Intel Xeon).", "r²SCAN+rVV10 points of a first look at a cluster, in the DFT code, 9 runs (54 atoms): 136 to 449 s each on 8 vCPUs (AMD EPYC, AMD EPYC 9755, Intel Xeon).", "r²SCAN+rVV10 points of a first look at a cluster (first steps chosen on PET-OMat-S v1.0.0, corrected to them), in the DFT code, 7 runs (54 atoms): 133 to 405 s each on 8 vCPUs (AMD EPYC, AMD EPYC 9755, Intel Xeon).", "r²SCAN+rVV10 points of a first look at a cluster (first steps chosen on PET-MAD-S v1.6.0, corrected to them), in the DFT code, 5 runs (54 atoms): 117 to 200 s each on 8 vCPUs (AMD EPYC, AMD EPYC 9755).", "r²SCAN+rVV10 points that relax a cluster (first steps chosen on PET-MAD-S v1.6.0, corrected to them), in the DFT code (54 atoms): 124 s on 8 vCPUs (AMD EPYC).", "r²SCAN+rVV10 points that relax a cluster, in the DFT code, 4 runs (54 atoms): 37 to 74 s each on 8 vCPUs (AMD EPYC, Intel Xeon).", "r²SCAN+rVV10 points that relax a cluster (first steps chosen on PET-OMat-S v1.0.0, corrected to them), in the DFT code (54 atoms): 40 s on 8 vCPUs (AMD EPYC).", "r²SCAN+rVV10 points that relax a cluster, with the search for lower states (first steps chosen on PET-OMat-S v1.0.0, corrected to them), in the DFT code (54 atoms): 918 s on 16 vCPUs (Intel Xeon).", "r²SCAN+rVV10 points that relax a cluster, with the search for lower states (first steps chosen on PET-MAD-S v1.6.0, corrected to them), in the DFT code (54 atoms): 1,127 s on 16 vCPUs (Intel Xeon).", "r²SCAN+rVV10 points that relax a cluster, with the search for lower states, in the DFT code, 2 runs (54 atoms): 1,172 to 2,904 s each on 16 vCPUs (Intel Xeon).", "PBEsol points that relax a cluster, with the search for lower states (first steps chosen on PET-OMat-S v1.0.0, corrected to them), in the DFT code (54 atoms): 254 s on 16 vCPUs (Intel Xeon).", "rev-vdW-DF2 points that relax a cluster, with the search for lower states (first steps chosen on PET-OMat-S v1.0.0, corrected to them), in the DFT code (54 atoms): 141 s on 16 vCPUs (AMD EPYC).", "HSE06+D3(BJ) single point of a cluster on its slab, with the search for lower states, in the DFT code, 2 runs (54 atoms): 53 s each on one H100.", "r²SCAN+rVV10 single points of a cluster lifted off its slab, with the search for lower states, in the DFT code, 2 runs (6 atoms): 50 to 64 s each on 8 vCPUs (AMD EPYC 9755).", "PBEsol points that relax a cluster, with the search for lower states, in the DFT code (54 atoms): 323 s on 16 vCPUs (Intel Xeon).", "rev-vdW-DF2 points that relax a cluster, with the search for lower states, in the DFT code (54 atoms): 196 s on 16 vCPUs (AMD EPYC)."]}